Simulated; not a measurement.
{"series": "Reactions of Ti(CH3)2Cp2 in the gas: exchange at Ti–CH3", "what_changes": "the other molecule", "about": "These values are gathered from the members' own records, and the series may have further members that aren't given here. A pair of members is compared in the methods that have both. The methods disagree on it if two put it in opposite orders, each by more than any stated margin, and it's otherwise too close to tell if one is within that margin. Signs are counted likewise. A percentage is null where the mean size is within the margin. Agreement between methods doesn't show that they're right.", "quantities": [{"quantity": "the reaction's enthalpy at 298 K, in kJ/mol", "methods_and_checks": ["Single points in def2-TZVPD in PySCF, on ωB97X-D3(BJ) structures (or in a few cases ωB97X-V's) that the learned potential OrbMol-v2 proposed, with harmonic thermal terms. Each is one reaction of free molecules in the gas, which was listed by rule, and the pair may react faster in another way. Against measurements on small molecules, ωB97M-V missed three of our five marks. Its reaction enthalpies are off by 7 kJ/mol on average (8%) in 27 cases with no transition metal, which passed, and by 20 (24%) in 14 with one, which missed. Its 16 rates of abstraction are off threefold on average, which passed. Its 12 other rates are off twentyfold, and their changes between like cases by 106%, which missed. The worst are its only two of transition metals: Ti(NMe2)4 with NH3 is ten million times too slow, for no known reason, and Fe(CO)4 with H2, which changes spin, 20,000 times too fast. Its 20 activation energies are off by 7 kJ/mol (42%), which missed. In that order CCSD(T), which lacks that Ti case, is off by 6%, 16%, elevenfold, eightfold and 21%. Four more cases have no calculated rate. Nearly all the rates are of silanes and germanes, and none is of Mo, W, Ru, Rh or Ir, nor of an exchange between centres, a silylation, an addition to an oxo or a transfer of O."], "members": [{"member": "Ti(CH3)2Cp2 + AlCl3 → Ti(CH3)Cp2Cl + Al(CH3)Cl2 (Cp is cyclopentadienyl, C5H5)", "note": "Its own record has doubts.", "ωB97M-V": -46.0, "PW6B95-D3(BJ)": -52.4, "PBE0-D3(BJ)": -52.6, "r²SCAN-D4": -51.3}, {"member": "Ti(CH3)2Cp2 + AlH3 → TiH(CH3)Cp2 + AlH2(CH3) (Cp is cyclopentadienyl, C5H5)", "ωB97M-V": -36.3, "PW6B95-D3(BJ)": -32.4, "PBE0-D3(BJ)": -36.6, "r²SCAN-D4": -34.1}, {"member": "Ti(CH3)2Cp2 + BH3 → TiH(CH3)Cp2 + BH2CH3 (Cp is cyclopentadienyl, C5H5)", "note": "Its own record has doubts.", "ωB97M-V": -48.1, "PW6B95-D3(BJ)": -45.2, "PBE0-D3(BJ)": -50.8, "r²SCAN-D4": -46.7}, {"member": "Ti(CH3)2Cp2 + CH3OH → Ti(CH3O)(CH3)Cp2 + CH4 (Cp is cyclopentadienyl, C5H5)", "ωB97M-V": -145.8, "PW6B95-D3(BJ)": -154.2, "PBE0-D3(BJ)": -147.5, "r²SCAN-D4": -163.8}, {"member": "Ti(CH3)2Cp2 + HCOOH → Ti(HCOO)(CH3)Cp2 + CH4 (Cp is cyclopentadienyl, C5H5)", "ωB97M-V": -161.0, "PW6B95-D3(BJ)": -167.8, "PBE0-D3(BJ)": -162.0, "r²SCAN-D4": -174.7}, {"member": "Ti(CH3)2Cp2 + HCl → Ti(CH3)Cp2Cl + CH4 (Cp is cyclopentadienyl, C5H5)", "ωB97M-V": -183.2, "PW6B95-D3(BJ)": -193.6, "PBE0-D3(BJ)": -189.1, "r²SCAN-D4": -194.4}, {"member": "Ti(CH3)2Cp2 + HI → Ti(CH3)Cp2I + CH4 (Cp is cyclopentadienyl, C5H5)", "ωB97M-V": -181.1, "PW6B95-D3(BJ)": -196.1, "PBE0-D3(BJ)": -192.5, "r²SCAN-D4": -188.0}, {"member": "Ti(CH3)2Cp2 + N2H4 → Ti(NH2NH)(CH3)Cp2 + CH4 (Cp is cyclopentadienyl, C5H5)", "ωB97M-V": -101.5, "PW6B95-D3(BJ)": -110.5, "PBE0-D3(BJ)": -106.0, "r²SCAN-D4": -118.2}, {"member": "Ti(CH3)2Cp2 + Si2H6 → Ti(SiH3)(CH3)Cp2 + SiH3CH3 (Cp is cyclopentadienyl, C5H5)", "note": "Its own record has doubts.", "ωB97M-V": -65.7, "PW6B95-D3(BJ)": -62.0, "PBE0-D3(BJ)": -61.5, "r²SCAN-D4": -49.2}, {"member": "Ti(CH3)2Cp2 + Si2H6 → TiH(CH3)Cp2 + CH3SiH2SiH3 (Cp is cyclopentadienyl, C5H5)", "ωB97M-V": -31.1, "PW6B95-D3(BJ)": -26.6, "PBE0-D3(BJ)": -31.8, "r²SCAN-D4": -27.0}, {"member": "Ti(CH3)2Cp2 + SiH2Cl2 → Ti(CH3)Cp2Cl + SiH2ClCH3 (Cp is cyclopentadienyl, C5H5)", "note": "Its own record has doubts.", "ωB97M-V": -96.1, "PW6B95-D3(BJ)": -102.5, "PBE0-D3(BJ)": -102.9, "r²SCAN-D4": -103.8}, {"member": "Ti(CH3)2Cp2 + SiH3N(CH3)2 → Ti(N(CH3)2)(CH3)Cp2 + SiH3CH3 (Cp is cyclopentadienyl, C5H5)", "ωB97M-V": -22.3, "PW6B95-D3(BJ)": -33.8, "PBE0-D3(BJ)": -30.1, "r²SCAN-D4": -38.9}, {"member": "Ti(CH3)2Cp2 + SiH4 → Ti(SiH3)(CH3)Cp2 + CH4 (Cp is cyclopentadienyl, C5H5)", "ωB97M-V": -64.1, "PW6B95-D3(BJ)": -69.7, "PBE0-D3(BJ)": -73.6, "r²SCAN-D4": -57.4}, {"member": "Ti(CH3)2Cp2 + Zn(C2H5)2 → Ti(C2H5)(CH3)Cp2 + Zn(C2H5)(CH3) (Cp is cyclopentadienyl, C5H5)", "ωB97M-V": -8.4, "PW6B95-D3(BJ)": -8.9, "PBE0-D3(BJ)": -6.9, "r²SCAN-D4": -7.0}], "agreement": {"margin": 4.0, "all methods": {"on_each_member's_sign": {"agree": 14, "disagree": 0}, "on_each_pair's_order": {"agree": 83, "disagree": 2, "too_close_to_tell": 6}}, "PW6B95-D3(BJ) against ωB97M-V": {"on_each_member's_sign": {"agree": 14, "disagree": 0}, "on_each_pair's_order": {"agree": 86, "disagree": 1, "too_close_to_tell": 4}, "mean_difference": -4.64, "mean_absolute_difference_as_percent_of_the_mean_size": 8.0, "mean_absolute_difference_in_changes_between_members_as_percent_of_their_mean_size": 10.6}, "PBE0-D3(BJ) against ωB97M-V": {"on_each_member's_sign": {"agree": 14, "disagree": 0}, "on_each_pair's_order": {"agree": 86, "disagree": 0, "too_close_to_tell": 5}, "mean_difference": -3.8, "mean_absolute_difference_as_percent_of_the_mean_size": 5.4, "mean_absolute_difference_in_changes_between_members_as_percent_of_their_mean_size": 7.5}, "r²SCAN-D4 against ωB97M-V": {"on_each_member's_sign": {"agree": 14, "disagree": 0}, "on_each_pair's_order": {"agree": 84, "disagree": 2, "too_close_to_tell": 5}, "mean_difference": -4.56, "mean_absolute_difference_as_percent_of_the_mean_size": 10.8, "mean_absolute_difference_in_changes_between_members_as_percent_of_their_mean_size": 17.2}}}, {"quantity": "the enthalpy of the fastest path's highest saddle over the free reactants at 298 K, in kJ/mol", "methods_and_checks": ["Single points in def2-TZVPD in PySCF, on ωB97X-D3(BJ) structures (or in a few cases ωB97X-V's) that the learned potential OrbMol-v2 proposed, with harmonic thermal terms. Each is one reaction of free molecules in the gas, which was listed by rule, and the pair may react faster in another way. Against measurements on small molecules, ωB97M-V missed three of our five marks. Its reaction enthalpies are off by 7 kJ/mol on average (8%) in 27 cases with no transition metal, which passed, and by 20 (24%) in 14 with one, which missed. Its 16 rates of abstraction are off threefold on average, which passed. Its 12 other rates are off twentyfold, and their changes between like cases by 106%, which missed. The worst are its only two of transition metals: Ti(NMe2)4 with NH3 is ten million times too slow, for no known reason, and Fe(CO)4 with H2, which changes spin, 20,000 times too fast. Its 20 activation energies are off by 7 kJ/mol (42%), which missed. In that order CCSD(T), which lacks that Ti case, is off by 6%, 16%, elevenfold, eightfold and 21%. Four more cases have no calculated rate. Nearly all the rates are of silanes and germanes, and none is of Mo, W, Ru, Rh or Ir, nor of an exchange between centres, a silylation, an addition to an oxo or a transfer of O."], "members": [{"member": "Ti(CH3)2Cp2 + AlCl3 → Ti(CH3)Cp2Cl + Al(CH3)Cl2 (Cp is cyclopentadienyl, C5H5)", "note": "Its own record has doubts.", "ωB97M-V": -60.5, "PW6B95-D3(BJ)": -76.1, "PBE0-D3(BJ)": -68.8, "r²SCAN-D4": -62.8}, {"member": "Ti(CH3)2Cp2 + BH3 → TiH(CH3)Cp2 + BH2CH3 (Cp is cyclopentadienyl, C5H5)", "note": "Its own record has doubts.", "ωB97M-V": -5.0, "PW6B95-D3(BJ)": -13.0, "PBE0-D3(BJ)": -14.2, "r²SCAN-D4": -12.2}, {"member": "Ti(CH3)2Cp2 + CH3OH → Ti(CH3O)(CH3)Cp2 + CH4 (Cp is cyclopentadienyl, C5H5)", "ωB97M-V": 71.5, "PW6B95-D3(BJ)": 58.6, "PBE0-D3(BJ)": 61.1, "r²SCAN-D4": 45.9}, {"member": "Ti(CH3)2Cp2 + HCOOH → Ti(HCOO)(CH3)Cp2 + CH4 (Cp is cyclopentadienyl, C5H5)", "ωB97M-V": 37.2, "PW6B95-D3(BJ)": 27.7, "PBE0-D3(BJ)": 22.5, "r²SCAN-D4": 15.0}, {"member": "Ti(CH3)2Cp2 + HCl → Ti(CH3)Cp2Cl + CH4 (Cp is cyclopentadienyl, C5H5)", "ωB97M-V": 15.2, "PW6B95-D3(BJ)": 2.8, "PBE0-D3(BJ)": -3.8, "r²SCAN-D4": -8.5}, {"member": "Ti(CH3)2Cp2 + HI → Ti(CH3)Cp2I + CH4 (Cp is cyclopentadienyl, C5H5)", "ωB97M-V": 12.2, "PW6B95-D3(BJ)": -3.6, "PBE0-D3(BJ)": -10.5, "r²SCAN-D4": -10.3}, {"member": "Ti(CH3)2Cp2 + N2H4 → Ti(NH2NH)(CH3)Cp2 + CH4 (Cp is cyclopentadienyl, C5H5)", "ωB97M-V": 111.5, "PW6B95-D3(BJ)": 96.6, "PBE0-D3(BJ)": 95.5, "r²SCAN-D4": 82.7}, {"member": "Ti(CH3)2Cp2 + Si2H6 → Ti(SiH3)(CH3)Cp2 + SiH3CH3 (Cp is cyclopentadienyl, C5H5)", "note": "Its own record has doubts.", "ωB97M-V": 189.8, "PW6B95-D3(BJ)": 175.0, "PBE0-D3(BJ)": 178.5, "r²SCAN-D4": 183.2}, {"member": "Ti(CH3)2Cp2 + Si2H6 → TiH(CH3)Cp2 + CH3SiH2SiH3 (Cp is cyclopentadienyl, C5H5)", "ωB97M-V": 127.7, "PW6B95-D3(BJ)": 101.2, "PBE0-D3(BJ)": 104.7, "r²SCAN-D4": 110.9}, {"member": "Ti(CH3)2Cp2 + SiH2Cl2 → Ti(CH3)Cp2Cl + SiH2ClCH3 (Cp is cyclopentadienyl, C5H5)", "note": "Its own record has doubts.", "ωB97M-V": 51.2, "PW6B95-D3(BJ)": 39.6, "PBE0-D3(BJ)": 41.7, "r²SCAN-D4": 50.1}, {"member": "Ti(CH3)2Cp2 + SiH3N(CH3)2 → Ti(N(CH3)2)(CH3)Cp2 + SiH3CH3 (Cp is cyclopentadienyl, C5H5)", "ωB97M-V": 160.1, "PW6B95-D3(BJ)": 134.5, "PBE0-D3(BJ)": 154.4, "r²SCAN-D4": 155.4}, {"member": "Ti(CH3)2Cp2 + SiH4 → Ti(SiH3)(CH3)Cp2 + CH4 (Cp is cyclopentadienyl, C5H5)", "ωB97M-V": 120.5, "PW6B95-D3(BJ)": 97.3, "PBE0-D3(BJ)": 93.8, "r²SCAN-D4": 101.2}, {"member": "Ti(CH3)2Cp2 + Zn(C2H5)2 → Ti(C2H5)(CH3)Cp2 + Zn(C2H5)(CH3) (Cp is cyclopentadienyl, C5H5)", "ωB97M-V": 92.5, "PW6B95-D3(BJ)": 67.3, "PBE0-D3(BJ)": 86.4, "r²SCAN-D4": 77.5}], "agreement": {"margin": 4.0, "all methods": {"on_each_member's_sign": {"agree": 11, "disagree": 2}, "on_each_pair's_order": {"agree": 72, "disagree": 1, "too_close_to_tell": 5}}, "PW6B95-D3(BJ) against ωB97M-V": {"on_each_member's_sign": {"agree": 11, "disagree": 0, "too_close_to_tell": 2}, "on_each_pair's_order": {"agree": 75, "disagree": 0, "too_close_to_tell": 3}, "mean_difference": -16.6, "mean_absolute_difference_as_percent_of_the_mean_size": 20.5, "mean_absolute_difference_in_changes_between_members_as_percent_of_their_mean_size": 8.6}, "PBE0-D3(BJ) against ωB97M-V": {"on_each_member's_sign": {"agree": 11, "disagree": 1, "too_close_to_tell": 1}, "on_each_pair's_order": {"agree": 75, "disagree": 0, "too_close_to_tell": 3}, "mean_difference": -14.0, "mean_absolute_difference_as_percent_of_the_mean_size": 17.3, "mean_absolute_difference_in_changes_between_members_as_percent_of_their_mean_size": 9.6}, "r²SCAN-D4 against ωB97M-V": {"on_each_member's_sign": {"agree": 11, "disagree": 2}, "on_each_pair's_order": {"agree": 74, "disagree": 1, "too_close_to_tell": 3}, "mean_difference": -15.1, "mean_absolute_difference_as_percent_of_the_mean_size": 18.6, "mean_absolute_difference_in_changes_between_members_as_percent_of_their_mean_size": 13.4}}}]}